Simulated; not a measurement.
{"material": "Pnma YFeO₃(100) on Pnma YCrO₃(100)", "family": "junctions of semiconductors and insulators", "design": {"substrate": "YCrO3", "film": "YFeO3", "fit": 1}, "method": "One abrupt interface between two stoichiometric slabs in vacuum, at 0 K, with the film strained to the substrate. Indices are on the axes of each space group's standard setting. Each crystal was relaxed beforehand in r²SCAN+rVV10 in VASP. The learned potential PET-MAD ranked its faces and endings, and with D3 chose the arrangement, and but for magnetic metals and some other magnets set the film's thinning and inner displacements and each slab's far face, which DFT holds as they are. r²SCAN+rVV10 in our DFT code (PAW, 480 eV, dipole correction) relaxed up to 6 Å on each side of the interface, and the same atoms of each slab alone, for up to three pairs of endings. The values are those of the pair with the highest work of separation less the cost of its two cuts, which is the potential's less what the bare slabs gain in DFT. Band edges are those of the unstrained bulk crystals in HSE06, plus any spin–orbit shift from r²SCAN in VASP, lined up by the atoms' potentials in each slab's middle, and followed to the interface along any field there.", "check_against_measurements": {"summary": "The valence offsets were compared with published measurements on 103 pairs, whatever face was measured, and the conduction offsets on 40, many of them derived from measured gaps. They were 0.91 and 0.93 eV off (root mean square). Half of the valence offsets were within 0.38 eV, but 19 missed by over 1 eV, and the worst by 3.9 eV. Sorted afterwards, those with a face that is said to be made neutral by a partly filled plane, or with a warning of a field, did no better than predicting no change, and those with a gap of over 6 eV were about 1.2 eV off. The work and the dipole are unchecked. About a fifth of the library was added after this comparison: most of its magnets, ordered alloys and semimetals, every crystal of over 24 atoms, and those with Pr, Nd or a noble gas.", "properties": {"valence offset": {"bar": "missed, with a mean error in a change of 0.92 eV, against a bar of 0.35 and 1.76 for predicting no change", "least_change_taken_as_resolved": "0.95 eV"}, "conduction offset": {"bar": "missed, with a mean error in a change of 0.70 eV, against a bar of 0.35 and 1.42 for predicting no change", "least_change_taken_as_resolved": "0.95 eV"}}}, "warnings": ["HSE06 can miss a magnet's gap by over 1 eV. It makes those of iron(III)'s and chromium(III)'s oxides too wide, and those of manganese(II)'s compounds too narrow.", "Only one relative direction of the two magnets' spins was tried.", "Nothing tests how far the two crystals would react in time, or whether this interface could be grown. Other faces, endings or oxygen contents can give very different values."], "substrate": {"formula": "YCrO3", "space_group": "Pnma", "lattice_lengths_A": [5.527, 7.524, 5.227], "face": "(100)", "cells_in_the_ending": 1, "outer_planes_before_relaxing": "O₂, YO at 0.8 Å, Cr₂O at 1.2 Å, Y at 1.5 Å", "on_the_relaxed_bare_face": "each element's outermost atom lies at a depth of 0.0 Å for O, 0.7 Å for Y and 0.9 Å for Cr", "space_group_note": "The group is that without the spins. The cell was relaxed in a magnetic order of lower symmetry.", "hse06_gap_eV": 4.43, "r2scan_rvv10_gap_without_spin_orbit_coupling_eV": 2.53, "spin_orbit_coupling_included": false, "bare_ionisation_energy_eV": 6.52, "bare_electron_affinity_eV": 2.09}, "film": {"formula": "YFeO3", "space_group": "Pnma", "lattice_lengths_A": [5.588, 7.568, 5.253], "face": "(100)", "cells_in_the_ending": 1, "outer_planes_before_relaxing": "O₂, YO at 0.8 Å, Fe₂O at 1.2 Å, Y at 1.5 Å", "on_the_relaxed_bare_face": "each element's outermost atom lies at a depth of 0.0 Å for O, 0.6 Å for Y and 0.9 Å for Fe", "space_group_note": "The group is that without the spins. The cell was relaxed in a magnetic order of lower symmetry.", "note": "The lattice lengths are the unstrained crystal's, and the bare levels the strained film's.", "hse06_gap_eV": 3.63, "r2scan_rvv10_gap_without_spin_orbit_coupling_eV": 1.64, "spin_orbit_coupling_included": false, "bare_ionisation_energy_eV": 6.86, "bare_electron_affinity_eV": 3.23}, "fit": "1 cell of YFeO₃(100) on 1 of YCrO₃(100), with [001] along [001], in 39.3 Å² and 150 atoms; the film is strained by −0.5% and −0.6% in the plane and +0.6% along its normal", "values": {"valence_offset_eV": -0.32, "conduction_offset_eV": -1.12, "work_of_separation_J_per_m2": 3.5, "shortest_distance_across_A": 2.0, "interface_dipole_eV": 0.01, "alignment": "staggered (type II), with the lower conduction edge in YFeO₃ and the higher valence edge in YCrO₃"}, "standard_errors": {}, "definitions": {"valence_offset_eV": "The film's valence edge less the substrate's.", "conduction_offset_eV": "The film's conduction edge less the substrate's.", "work_of_separation_J_per_m2": "The energy to part the interface into two relaxed slabs, with the film still strained.", "shortest_distance_across_A": "The shortest distance between an atom of the substrate and one of the film.", "interface_dipole_eV": "How far joining raises the film's levels against the substrate's, from where a common vacuum level puts them."}, "search": ["the learned potential PET-MAD, with D3's dispersion, relaxed 32 placings, and has a work of separation of 3.39 J/m² for this one", "YCrO₃ ends, before relaxing and in one cell of its face, in O₂, YO at 0.8 Å, Cr₂O at 1.2 Å, Y at 1.5 Å", "YFeO₃ ends, before relaxing and in one cell of its face, in O₂, YO at 0.8 Å, Fe₂O at 1.2 Å, Y at 1.5 Å", "the potential has no spin, and was given Ga in place of Cr and Ga in place of Fe"], "other_endings": [], "bonding": "shortest distance across 2.00 Å (O–Cr, the film's atom first); contacts within 1.17 times their covalent radii and 0.7 Å of both atoms' shortest: O–Cr 5.1 per nm² at 2.00 Å, Fe–O 5.1 per nm² at 2.03–2.04 Å, Y–O 7.6 per nm² at 2.28–2.46 Å, O–Y 7.6 per nm² at 2.30–2.48 Å", "magnetism": ["bulk YCrO₃ is antiferromagnetic, with 2.8 µB on Cr, which came lowest from 4 collinear starts in VASP's r²SCAN before it was relaxed, by 7 meV for each magnetic atom; longer and non-collinear orders weren't tried, and the real crystal's may differ", "in our DFT code's spheres, which differ from VASP's, its magnetic atoms nearest the interface have 2.4 µB on Cr, against 2.2 µB on Cr at the bare face; inside the slab they have 2.3 µB on Cr", "YCrO₃'s cells are counted as magnetic ones, and its slab's moments needn't cancel", "YCrO₃'s edges leave out spin–orbit coupling", "bulk YFeO₃ is antiferromagnetic, with 4.0 µB on Fe, which came lowest from 4 collinear starts in VASP's r²SCAN before it was relaxed, by 82 meV for each magnetic atom; longer and non-collinear orders weren't tried, and the real crystal's may differ", "in our DFT code's spheres, which differ from VASP's, its magnetic atoms nearest the interface have 3.8 µB on Fe, against 3.6 µB on Fe at the bare face; inside the slab they have 3.8 µB on Fe", "YFeO₃'s cells are counted as magnetic ones, and its slab's moments needn't cancel", "YFeO₃'s edges leave out spin–orbit coupling", "with spins started as in the bulk, the joined cell has 0.0 µB, and its parts 0.0"], "moments_of_the_structures_atoms_bohr_magnetons": [-0.04, 0.04, -0.0, 0.0, 2.22, -2.22, -0.0, -0.0, -0.01, 0.01, -0.0, 0.0, 0.0, -0.0, -2.31, 2.31, 0.0, -0.0, 0.0, -0.0, -0.01, 0.01, 0.0, -0.0, 2.33, -2.33, 0.0, -0.0, -0.0, 0.0, 0.0, -0.0, 0.0, 0.0, -2.33, 2.33, -0.0, -0.0, 0.0, -0.0, -0.0, 0.0, 0.0, -0.0, 2.33, -2.33, 0.0, -0.0, -0.0, 0.0, 0.0, -0.0, 0.0, -0.0, -2.33, 2.33, 0.0, -0.0, -0.0, 0.0, -0.01, 0.01, 0.0, -0.0, 2.36, -2.36, -0.0, -0.0, -0.11, 0.11, 0.18, -0.18, 0.0, 0.0, -3.59, 3.59, -0.0, -0.0, -0.01, 0.01, 0.05, -0.06, -0.0, -0.0, 3.74, -3.73, 0.0, -0.0, -0.01, 0.01, 0.02, -0.02, -0.0, 0.0, -3.77, 3.77, -0.0, 0.0, 0.01, -0.01, -0.02, 0.01, -0.0, 0.0, 3.77, -3.77, 0.0, -0.0, -0.01, 0.01, 0.01, -0.01, -0.0, 0.0, -3.77, 3.77, -0.0, 0.0, 0.01, -0.01, -0.01, 0.01, -0.0, 0.0, 3.77, -3.77, 0.0, -0.0, -0.01, 0.01, 0.01, -0.01, -0.0, 0.0, -3.77, 3.77, -0.0, 0.0, 0.0, -0.0, -0.02, 0.02, 0.0, -0.0, 3.8, -3.8, 0.0, -0.0, -0.11, 0.11], "structure": {"cell_A": [[5.227, 0.0, 0.0], [0.0, 7.524, 0.0], [0.0, 0.0, 53.76]], "symbols": "O O Y O Cr Cr O Y O O O O Y O Cr Cr O Y O O O O Y O Cr Cr O Y O O O O Y O Cr Cr O Y O O O O Y O Cr Cr O Y O O O O Y O Cr Cr O Y O O O O Y O Cr Cr O Y O O O O Y O Fe Fe O Y O O O O Y O Fe Fe O Y O O O O Y O Fe Fe O Y O O O O Y O Fe Fe O Y O O O O Y O Fe Fe O Y O O O O Y O Fe Fe O Y O O O O Y O Fe Fe O Y O O O O Y O Fe Fe O Y O O", "substrate_atoms": 70, "positions_from_the_learned_potential_A": [[3.49, 3.61, 6.54], [3.49, 0.15, 6.55], [2.73, 5.64, 7.15], [0.54, 1.88, 7.15], [5.1, 0.13, 7.52], [5.1, 3.64, 7.52], [4.91, 5.64, 7.48], [2.65, 1.88, 7.66], [1.55, 4.16, 8.5], [1.55, 7.13, 8.5], [4.23, 3.37, 9.2], [4.23, 0.38, 9.2], [0.14, 5.64, 9.8], [2.04, 1.88, 9.97], [2.59, 0.02, 10.18], [2.59, 3.74, 10.18], [3.14, 5.64, 10.32], [5.13, 1.88, 10.61], [1.02, 4.18, 11.31], [1.02, 7.11, 11.31], [3.62, 3.35, 11.88], [3.62, 0.41, 11.88], [2.52, 5.64, 12.6], [0.56, 1.88, 12.78], [0.0, 0.0, 12.97], [0.0, 3.76, 12.97], [4.67, 5.64, 13.17], [2.71, 1.88, 13.35], [1.61, 4.17, 14.07], [1.61, 7.12, 14.07], [4.22, 3.35, 14.64], [4.22, 0.41, 14.64], [0.1, 5.64, 15.36], [2.06, 1.88, 15.54], [2.61, 0.0, 15.74], [2.61, 3.76, 15.74], [3.17, 5.64, 15.93], [5.13, 1.88, 16.12], [1.01, 4.17, 16.83], [1.01, 7.12, 16.83], [3.62, 3.35, 17.41], [3.62, 0.41, 17.41], [2.52, 5.64, 18.12], [0.56, 1.88, 18.31], [0.0, 0.0, 18.5], [0.0, 3.76, 18.5], [4.67, 5.64, 18.7], [2.71, 1.88, 18.88], [1.61, 4.17, 19.6], [1.61, 7.12, 19.6], [4.22, 3.35, 20.18], [4.22, 0.41, 20.18], [0.11, 5.64, 20.9], [2.07, 1.88, 21.08], [2.62, 7.52, 21.27], [2.62, 3.76, 21.27], [3.17, 5.64, 21.46], [5.13, 1.88, 21.65], [1.02, 4.17, 22.36], [1.02, 7.12, 22.36], [3.63, 3.36, 22.95], [3.64, 0.41, 22.95], [2.52, 5.64, 23.66], [0.55, 1.88, 23.85], [0.01, 7.52, 24.04], [0.0, 3.76, 24.04], [4.68, 5.64, 24.22], [2.72, 1.88, 24.41], [1.6, 4.17, 25.13], [1.6, 7.12, 25.13], [1.74, 3.91, 47.21], [1.74, 7.38, 47.22], [2.49, 1.88, 46.61], [4.69, 5.65, 46.61], [0.13, 7.4, 46.24], [0.12, 3.89, 46.24], [0.31, 1.88, 46.28], [2.57, 5.65, 46.09], [3.67, 3.37, 45.26], [3.68, 0.39, 45.26], [1.0, 4.15, 44.56], [1.0, 7.14, 44.56], [5.09, 1.88, 43.97], [3.18, 5.64, 43.79], [2.64, 7.5, 43.57], [2.64, 3.79, 43.57], [2.08, 1.88, 43.45], [0.1, 5.64, 43.15], [4.2, 3.34, 42.45], [4.2, 0.42, 42.45], [1.6, 4.16, 41.86], [1.6, 7.13, 41.86], [2.69, 1.88, 41.18], [4.64, 5.64, 40.99], [5.21, 0.0, 40.78], [5.21, 3.76, 40.78], [0.54, 1.88, 40.56], [2.5, 5.64, 40.38], [3.59, 3.37, 39.69], [3.58, 0.39, 39.7], [0.97, 4.15, 39.05], [0.97, 7.13, 39.05], [5.11, 1.88, 38.37], [3.16, 5.64, 38.18], [2.59, 0.0, 37.97], [2.59, 3.76, 37.97], [2.03, 1.88, 37.75], [0.08, 5.64, 37.57], [4.22, 3.37, 36.88], [4.22, 0.39, 36.88], [1.6, 4.16, 36.24], [1.6, 7.13, 36.24], [2.69, 1.88, 35.56], [4.64, 5.64, 35.37], [5.21, 0.0, 35.16], [5.21, 3.76, 35.16], [0.54, 1.88, 34.94], [2.5, 5.64, 34.75], [3.59, 3.37, 34.07], [3.58, 0.39, 34.08], [0.97, 4.15, 33.43], [0.97, 7.13, 33.43], [5.11, 1.88, 32.75], [3.16, 5.64, 32.56], [2.59, 0.0, 32.35], [2.59, 3.76, 32.35], [2.03, 1.88, 32.13], [0.08, 5.64, 31.94], [4.22, 3.37, 31.26], [4.22, 0.39, 31.26], [1.6, 4.17, 30.66], [1.6, 7.11, 30.66], [2.71, 1.88, 29.95], [4.68, 5.64, 29.75], [0.0, 0.0, 29.57], [0.0, 3.76, 29.57], [0.55, 1.88, 29.38], [2.51, 5.64, 29.19], [3.63, 3.36, 28.49], [3.63, 0.41, 28.49], [1.02, 4.17, 27.89], [1.02, 7.12, 27.89], [5.13, 1.88, 27.18], [3.16, 5.64, 26.99], [2.62, 0.0, 26.8], [2.62, 3.76, 26.8], [2.07, 1.88, 26.62], [0.1, 5.64, 26.43], [4.21, 3.35, 25.72], [4.21, 0.41, 25.72]], "relaxed_positions_A": [[3.49, 3.61, 6.54], [3.49, 0.15, 6.55], [2.73, 5.64, 7.15], [0.54, 1.88, 7.15], [5.1, 0.13, 7.52], [5.1, 3.64, 7.52], [4.91, 5.64, 7.48], [2.65, 1.88, 7.66], [1.55, 4.16, 8.5], [1.55, 7.13, 8.5], [4.23, 3.37, 9.2], [4.23, 0.38, 9.2], [0.14, 5.64, 9.8], [2.04, 1.88, 9.97], [2.59, 0.02, 10.18], [2.59, 3.74, 10.18], [3.14, 5.64, 10.32], [5.13, 1.88, 10.61], [1.02, 4.18, 11.31], [1.02, 7.11, 11.31], [3.62, 3.35, 11.88], [3.62, 0.41, 11.88], [2.52, 5.64, 12.6], [0.56, 1.88, 12.78], [0.0, 0.0, 12.97], [0.0, 3.76, 12.97], [4.67, 5.64, 13.17], [2.71, 1.88, 13.35], [1.61, 4.17, 14.07], [1.61, 7.12, 14.07], [4.22, 3.35, 14.64], [4.22, 0.41, 14.64], [0.1, 5.64, 15.36], [2.06, 1.88, 15.54], [2.61, 0.0, 15.74], [2.61, 3.76, 15.74], [3.17, 5.64, 15.93], [5.13, 1.88, 16.12], [1.01, 4.17, 16.83], [1.01, 7.12, 16.83], [3.62, 3.35, 17.41], [3.62, 0.41, 17.41], [2.52, 5.64, 18.12], [0.56, 1.88, 18.31], [0.0, 0.0, 18.5], [0.0, 3.76, 18.5], [4.67, 5.64, 18.7], [2.71, 1.88, 18.88], [1.61, 4.17, 19.6], [1.61, 7.12, 19.6], [4.22, 3.36, 20.17], [4.22, 0.41, 20.17], [0.09, 5.64, 20.88], [2.07, 1.88, 21.07], [2.61, 7.52, 21.26], [2.61, 3.76, 21.26], [3.17, 5.64, 21.45], [5.14, 1.88, 21.63], [1.01, 4.17, 22.34], [1.01, 7.12, 22.35], [3.62, 3.35, 22.93], [3.62, 0.41, 22.93], [2.52, 5.64, 23.64], [0.56, 1.88, 23.83], [0.01, 7.53, 24.01], [0.01, 3.76, 24.01], [4.68, 5.64, 24.21], [2.72, 1.88, 24.4], [1.6, 4.17, 25.1], [1.6, 7.11, 25.1], [1.75, 3.91, 47.27], [1.76, 7.38, 47.28], [2.51, 1.88, 46.67], [4.71, 5.65, 46.67], [0.15, 7.4, 46.3], [0.14, 3.89, 46.3], [0.33, 1.88, 46.34], [2.59, 5.65, 46.16], [3.69, 3.37, 45.33], [3.69, 0.39, 45.33], [1.02, 4.15, 44.62], [1.02, 7.14, 44.62], [5.11, 1.88, 44.03], [3.2, 5.64, 43.85], [2.65, 7.5, 43.64], [2.65, 3.79, 43.63], [2.1, 1.88, 43.51], [0.12, 5.64, 43.21], [4.22, 3.34, 42.52], [4.22, 0.42, 42.52], [1.62, 4.16, 41.92], [1.62, 7.13, 41.93], [2.71, 1.88, 41.24], [4.66, 5.64, 41.06], [5.23, 0.0, 40.84], [5.23, 3.76, 40.84], [0.56, 1.88, 40.62], [2.52, 5.64, 40.44], [3.61, 3.37, 39.76], [3.6, 0.39, 39.76], [0.99, 4.16, 39.11], [0.99, 7.13, 39.12], [5.13, 1.88, 38.43], [3.18, 5.64, 38.25], [2.61, 0.0, 38.03], [2.61, 3.76, 38.03], [2.05, 1.88, 37.81], [0.09, 5.64, 37.63], [4.24, 3.37, 36.95], [4.24, 0.39, 36.95], [1.62, 4.16, 36.3], [1.62, 7.13, 36.31], [2.71, 1.88, 35.62], [4.66, 5.64, 35.44], [5.23, 0.0, 35.22], [5.23, 3.76, 35.22], [0.56, 1.88, 35.0], [2.52, 5.64, 34.82], [3.61, 3.37, 34.14], [3.6, 0.39, 34.14], [0.99, 4.16, 33.49], [0.99, 7.13, 33.49], [5.13, 1.88, 32.81], [3.18, 5.64, 32.62], [2.61, 0.0, 32.41], [2.61, 3.76, 32.41], [2.05, 1.88, 32.19], [0.09, 5.64, 32.01], [4.24, 3.37, 31.33], [4.24, 0.39, 31.32], [1.62, 4.18, 30.69], [1.62, 7.1, 30.69], [2.72, 1.88, 30.0], [4.65, 5.64, 29.81], [0.01, 0.0, 29.6], [0.01, 3.76, 29.6], [0.58, 1.88, 29.38], [2.52, 5.64, 29.2], [3.62, 3.34, 28.51], [3.62, 0.43, 28.51], [1.0, 4.19, 27.9], [1.0, 7.1, 27.9], [5.14, 1.88, 27.18], [3.19, 5.64, 27.01], [2.61, 0.0, 26.82], [2.61, 3.76, 26.82], [2.06, 1.88, 26.6], [0.1, 5.64, 26.39], [4.24, 3.35, 25.7], [4.24, 0.41, 25.7]], "largest_force_eV_per_A": 0.059}, "run_times": ["structure search with the learned potential PET-MAD and D3 (150 atoms): 217 s on 16 vCPUs (AMD EPYC).", "r²SCAN+rVV10 potentials and edges of a bulk crystal in our DFT code, 2 runs (20 atoms): 12 to 20 s each on 16 vCPUs (AMD EPYC, Intel Xeon).", "HSE06 band edges of a bulk crystal in our DFT code, 2 runs (20 atoms): 19 to 21 s each on 16 vCPUs (AMD EPYC).", "r²SCAN+rVV10 relaxation of a slab in our DFT code, 3 runs (70 to 150 atoms): 123 to 1,808 s each on 16 vCPUs (AMD EPYC, Intel Xeon).", "r²SCAN+rVV10 single point of a slab in our DFT code (150 atoms): 431 s on 60 vCPUs (Intel Xeon).", "r²SCAN+rVV10 single point of a slab in our DFT code, 2 runs (70 to 80 atoms): 83 to 171 s each on 16 vCPUs (AMD EPYC, Intel Xeon)."]}